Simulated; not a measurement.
{"property": "local vibrational modes of a defect", "host": "wurtzite AlN", "formula": "AlN", "defect": "Be on a site of Al paired with C on a site of N", "symbol": "Be_Al–C_N", "charge": "0", "space_group_of_the_host": "P6_3mc", "series": ["Local modes of C on a site of N paired with another defect, in wurtzite AlN", "Local modes of Be_Al–C_N in wurtzite AlN, by charge", "Local modes of Be_Al–C_N(0) across hosts"], "method": "Every value is calculated by DFT, and not measured, in the plane-wave PAW program VASP 6.6.1, and is in the meta-GGA r²SCAN unless it's under another method's name. The cell has 72 sites, on the lattice of r²SCAN in our DFT code, with one mean-value k-point, a cutoff of 500 eV and the PAW files Al, Be, C_GW_new and N_GW_new. Each run began with a rough one in PBEsol. The form and spin that it starts from were the lowest at this charge in HSE06, in a search of many sites, shapes and spins in our DFT code, on an earlier build, in which this charge is stable for some Fermi levels. That leaves out states whose carrier spreads into the host's bands. Such a search misses a lower form in about 4% of cases. r²SCAN relaxed that start, and moved each light atom (Be#1 and C#2) by ±0.02 Å along three axes. The other force constants began as the perfect supercell's in r²SCAN, with guessed springs for new bonds. Those that a local mode needs were then calculated, by further moves along it, until at least 95% of it lay along calculated moves. That analysis is by our own code. To compare methods, the screened hybrid HSE06 and the GGAs PBEsol and RPBE were each set to relax the defect in that cell, and to move one light atom there along its stiffest axis. All keep that one lattice. Each method's own would change its values. There is no dispersion term, spin–orbit coupling, temperature or zero-point expansion of the lattice.", "lab_check": "For modes of heavier atoms, r²SCAN passed a check against 45 measured lines in semiconductors, with none in an oxide. It found no mode for one. Its harmonic values of the rest were 2.0% off on average and 9% at worst, and its changes between defects in one host were 8% off, with the right sign in 269 of the 270 that were over 3%. HSE06 was about 2% off, and PBEsol and RPBE 3 to 4% too low. Over both H and heavier atoms, 45 isotope shifts were 4.6% off. Most of the measured lines were read in abstracts, reviews and tables, and no mode in a gap of the host's bands was among them.", "known_error": "In 95 defects in oxides, nitrides and other crystals with wide gaps, a cell of about twice this size changed local modes by 0.5% on average and 2.6% at most, but for one that relaxed otherwise. A 2×2×2 k-mesh changed those of about 120 defects by 0.2% on average and 3% at most. Harder PAW files at 950 eV changed 115 defects' modes by 0.5% on average and 7% at most. Moving every atom changed three defects' by at most 0.2%. A mode near a band's edge can count as local in one cell and not in another, and one can be missed if it's weakly localised, above all in a gap, or if it lies mostly on a displaced neighbour. Under 1,000 cm⁻¹ HSE06's values, which come from its forces, are now and then rough. ", "definitions": "A local mode here lies outside the perfect crystal's phonon bands (over 1% above their top, or in a gap and 2.5% clear of them), and has at least 30% of its kinetic energy on the light atoms and their neighbours. The defect's other atoms may have modes of their own, which are given apart, and only where they were calculated and lie over 2% above the bands. The point group is that of the atoms within about 3 Å of the defect, to 0.05 Å. Modes that it makes degenerate are given as one, at their mean, since the cell's shape and its k-points can split them, and can lower the point group too. Wavenumbers are harmonic unless they're called anharmonic, and are for each element's commonest isotope. Whether a mode shows in infrared absorption or Raman scattering isn't calculated. A light atom's force constants and own wavenumbers are with every other atom held, along its three principal axes, and aren't lines of a spectrum. Its quartiles are those of the wavenumbers among which its kinetic energy along that axis is shared once all atoms move. Inside the host's bands these are rough, since they rest mostly on the perfect crystal's force constants, and are no sharp lines. A small v is a vacancy.", "structure_in_r²SCAN": {"shape": "One Be lies 0.45 Å from a 4-fold site of Al, with 3 N at 1.72 Å. One C lies on a 4-fold site of N, with 3 Al at 1.93 Å. Those two atoms are 2.63 Å apart.", "point_group": "C3v", "atoms_Å": {"Be#1": "0.000 0.000 0.000", "C#2": "0.002 0.001 2.628", "N#3": "0.000 1.715 -0.123", "N#4": "-1.485 -0.859 -0.124", "N#5": "1.486 -0.858 -0.123", "Al#6": "1.654 -0.950 2.944", "Al#7": "0.002 1.907 2.944", "Al#8": "-1.649 -0.950 2.946"}, "largest_force_left_eV/Å": 0.006}, "electrons_in_r²SCAN": {"net_spin_μB": 0, "least_gap_within_one_spin_at_the_k_point_eV": 1.26, "energies_of_other_net_spins_above_it_unrelaxed_eV": {"2 μB": 0.39}}, "top_of_the_host's_phonon_bands_in_r²SCAN": "898 cm⁻¹, from the force constants of a perfect cell of 160 sites. Those lack the long-range field of the longest longitudinal optical waves, which may lie higher, or in a gap. Without that field a gap among the optical bands can also close, and a mode in it then isn't listed.", "local_modes": "In r²SCAN none was found about Be#1 and C#2, whose motion is shared among the host's own modes, or only weakly localised.", "light_atoms_in_r²SCAN": [{"atom": "Be#1", "neighbours_Å": {"N#3": 1.719, "N#5": 1.72, "N#4": 1.72}, "principal_axes": [{"axis": "0.41 -0.91 0.00", "force_constant_eV/Å²": 13.3, "own_wavenumber_cm⁻¹": 634, "quartiles_cm⁻¹": [520, 660, 710]}, {"axis": "-0.91 -0.41 0.00", "force_constant_eV/Å²": 13.3, "own_wavenumber_cm⁻¹": 632, "quartiles_cm⁻¹": [520, 660, 710]}, {"axis": "0.00 0.00 1.00", "force_constant_eV/Å²": 7.87, "own_wavenumber_cm⁻¹": 487, "quartiles_cm⁻¹": [400, 460, 550]}]}, {"atom": "C#2", "neighbours_Å": {"Al#6": 1.932, "Al#7": 1.932, "Al#8": 1.932}, "principal_axes": [{"axis": "1.00 0.00 0.00", "force_constant_eV/Å²": 23.0, "own_wavenumber_cm⁻¹": 722, "quartiles_cm⁻¹": [650, 800, 820]}, {"axis": "0.00 -1.00 0.00", "force_constant_eV/Å²": 22.9, "own_wavenumber_cm⁻¹": 721, "quartiles_cm⁻¹": [650, 800, 820]}, {"axis": "0.00 0.00 -1.00", "force_constant_eV/Å²": 7.5, "own_wavenumber_cm⁻¹": 412, "quartiles_cm⁻¹": [340, 430, 440]}]}], "own_wavenumber_of_C#2_along_its_stiffest_axis": {"by_method_cm⁻¹": {"r²SCAN": 722, "HSE06": 713, "PBEsol": 711, "RPBE": 719, "r²SCAN with harder PAW files at 950 eV": 722}, "methods'_range_as_%_of_their_mean": 1.5}, "bonds_by_method_Å": {"mean from Be#1 to N#3, N#5 and N#4": {"r²SCAN": 1.72, "HSE06": 1.716, "PBEsol": 1.715, "RPBE": 1.712, "r²SCAN with harder PAW files at 950 eV": 1.72}, "mean from C#2 to Al#6, Al#7 and Al#8": {"r²SCAN": 1.932, "HSE06": 1.938, "PBEsol": 1.93, "RPBE": 1.929, "r²SCAN with harder PAW files at 950 eV": 1.932}}, "host_crystal": {"primitive_cell_Å": ["3.1071 0.0000 0.0000", "-1.5536 2.6908 0.0000", "0.0000 0.0000 4.9789"], "supercell_matrices": {"72 sites": [[-3, -1, -1], [3, 1, -1], [0, -3, 1]]}}, "run_times": ["r²SCAN relaxation, force constants and local modes, in VASP, in the small cell (72 atoms): 2,230 s on 16 vCPUs (AMD EPYC).", "HSE06 relaxation and displacements, in VASP, in the small cell (72 atoms): 638 s on 16 vCPUs (AMD EPYC).", "PBEsol relaxation and displacements, in VASP, in the small cell (72 atoms): 90 s on 16 vCPUs (AMD EPYC).", "RPBE relaxation and displacements, in VASP, in the small cell (72 atoms): 141 s on 16 vCPUs (AMD EPYC).", "r²SCAN relaxation and displacements, in VASP, in the small cell, with harder PAW files at 950 eV (72 atoms): 503 s on 16 vCPUs (AMD EPYC).", "r²SCAN single point at another spin, in VASP, in the small cell (72 atoms): 112 s on 16 vCPUs (AMD EPYC)."]}